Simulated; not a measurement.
{"material": "P6₃/mmc Hf(0001) on Pnma GdScO₃(110)", "family": "metals on semiconductors and insulators", "design": {"substrate": "GdScO3", "film": "Hf", "fit": 1}, "method": "One abrupt interface between two stoichiometric slabs in vacuum, at 0 K, with the film strained to the substrate. Indices are on the axes of each space group's standard setting. Each crystal was relaxed beforehand in r²SCAN+rVV10 in VASP. The learned potential PET-MAD ranked its faces and endings, and with D3 chose the arrangement, and but for magnetic metals and some other magnets set the film's thinning and inner displacements and each slab's far face, which DFT holds as they are. r²SCAN+rVV10 in our DFT code (PAW, 480 eV, dipole correction) relaxed up to 6 Å on each side of the interface, and the same atoms of each slab alone, for up to three pairs of endings. The values are those of the pair with the highest work of separation less the cost of its two cuts, which is the potential's less what the bare slabs gain in DFT. Band edges are those of the unstrained bulk crystals in HSE06, plus any spin–orbit shift from r²SCAN in VASP, lined up by the atoms' potentials in each slab's middle, and followed to the interface along any field there.", "check_against_measurements": {"summary": "The barriers were compared with published measurements on 249 pairs, whatever face was measured and with a pair's two barriers related by its measured gap, and were 0.45 eV off for electrons and 0.53 for holes (root mean square), with the largest misses on wide gaps. Their differences between two substrates under one metal beat predicting none, though for electrons only narrowly without the gaps of over 5 eV, but those between two metals on one substrate didn't: they were 0.44 eV off against 0.38, though 70% of those measured at 0.2 eV or more had the right sign. The works were compared with those of 62 pairs, mostly from liquid drops on ceramics or glass and then raised by 28% (the median by which the solid metals' calculated surface energies exceed their liquids' measured surface tensions), and were 0.76 J/m² too high on average, most of all on nitrides, SiC and diamond, and their differences were worse than predicting none (1.04 against 0.54 J/m²). The dipole is unchecked. Where two metals' barriers were calculated to differ by 0.65 eV or more, the measured difference was typically a third of that, so a ranking of metals is the calculation's, and may not hold in real contacts. The 25 electron barriers that were calculated at 0.6 eV or less, with 1.5 eV or more for holes, were 0.5 eV too low on average. About a fifth of the library was added after this comparison: most of its magnets, ordered alloys and semimetals, every crystal of over 24 atoms, and those with Pr, Nd or a noble gas. Eleven electron barriers with those metals, seven of them Cr's, were then 0.77 eV off, or 0.43 without Cr on BN, which was 2.2 eV too low. Three more were stopped unfinished.", "properties": {"electron barrier": {"bar": "missed, with an error in a change of substrate of 0.63 eV, against a bar of 0.40 and 1.31 for predicting no change", "least_change_taken_as_resolved": "0.65 eV"}, "hole barrier": {"bar": "missed, with an error in a change of substrate of 0.80 eV, against a bar of 0.40 and 1.71 for predicting no change", "least_change_taken_as_resolved": "0.8 eV"}}, "failed": {"a barrier's change between two metals on one substrate": "an error of 0.44 eV, against a bar of 0.40 and 0.38 for predicting no change", "work of separation": "an error in a change of 1.04 J/m², against a bar of 0.45 and 0.54 for predicting no change"}}, "known_limit": "Against measurements of liquid metals on crystals with a gap, this method's works of separation did worse than predicting no change. They are those of ideal, clean faces, and can be many times the measured ones, above all on diamond, SiC and nitrides. Where our DFT code holds a lanthanide's 4f shell in the core, it uses pslibrary's PAW files with an added f projector. That projector was set by agreement with VASP, so a repeat in VASP isn't wholly independent.", "warnings": ["The 4f electrons of Gd are held in the core, as for a trivalent atom, by pslibrary's PAW files with an added f projector that was set by agreement with VASP.", "Nothing tests how far the two crystals would react in time, or whether this interface could be grown. Other faces, endings or oxygen contents can give very different values."], "caution": "Some of these results are doubtful; see the notes after them.", "substrate": {"formula": "GdScO3", "space_group": "Pnma", "lattice_lengths_A": [5.74, 7.91, 5.451], "face": "(110)", "cells_in_the_ending": 1, "outer_planes_before_relaxing": "O₂, GdO at 0.7 Å, Sc₂ at 1.4 Å, GdO at 2.1 Å (the cut goes through a plane of GdO₃, and leaves it partly filled, with O₂)", "on_the_relaxed_bare_face": "each element's outermost atom lies at a depth of 0.0 Å for O, 0.5 Å for Gd and 1.2 Å for Sc", "hse06_gap_eV": 6.28, "r2scan_rvv10_gap_without_spin_orbit_coupling_eV": 5.03, "spin_orbit_coupling_included": true, "bare_ionisation_energy_eV": 7.43, "bare_electron_affinity_eV": 1.14}, "film": {"formula": "Hf", "space_group": "P6_3/mmc", "lattice_lengths_A": [3.183, 3.183, 5.022], "face": "(0001)", "cells_in_the_ending": 1, "outer_planes_before_relaxing": "Hf, Hf at 2.5 Å", "note": "The lattice lengths are the unstrained crystal's, and the bare levels the strained film's.", "bare_work_function_eV": 4.59}, "fit": "6 cells of Hf(0001) on 1 of GdScO₃(110), with [1-100] along [001], in 53.3 Å² and 110 atoms; the film is strained by +2.4% and −1.1% in the plane and −0.3% along its normal", "values": {"electron_barrier_eV": 1.97, "hole_barrier_eV": 4.31, "work_of_separation_J_per_m2": 2.5, "shortest_distance_across_A": 2.04, "interface_dipole_eV": 1.47}, "standard_errors": {}, "definitions": {"electron_barrier_eV": "The substrate's conduction edge less the Fermi level.", "hole_barrier_eV": "The Fermi level less the substrate's valence edge.", "work_of_separation_J_per_m2": "The energy to part the interface into two relaxed slabs, with the film still strained.", "shortest_distance_across_A": "The shortest distance between an atom of the substrate and one of the film.", "interface_dipole_eV": "How far joining raises the film's levels against the substrate's, from where a common vacuum level puts them."}, "search": ["the learned potential PET-MAD, with D3's dispersion, relaxed 32 placings of 2 pairs of endings, and has a work of separation of 2.54 J/m² for this one", "GdScO₃ ends, before relaxing and in one cell of its face, in O₂, GdO at 0.7 Å, Sc₂ at 1.4 Å, GdO at 2.1 Å (the cut goes through a plane of GdO₃, and leaves it partly filled, with O₂)", "Hf ends, before relaxing and in one cell of its face, in Hf, Hf at 2.5 Å", "the potential has no spin, and was given Y in place of Gd"], "other_endings": ["in the same DFT with GdScO₃ ending in Gd, O₂ at 0.4 Å, O at 0.9 Å, Sc₂ at 1.5 Å (the cut goes through a plane of GdO₄, and leaves it partly filled, with O₂), which ranks 0.25 J/m² behind: electron barrier 1.94 eV, hole barrier 4.34 eV, dipole +3.20 eV and work of separation 2.16 J/m², with a bare ionisation energy of 5.73 eV for GdScO₃ and Hf–O nearest across (its joined cell's furthest atom, of O, moved 1.15 Å)"], "bonding": "shortest distance across 2.04 Å (Hf–O, the film's atom first); contacts within 1.17 times their covalent radii and 0.7 Å of both atoms' shortest: Hf–O 13.1 per nm² at 2.04–2.41 Å, Hf–Gd 1.9 per nm² at 2.99 Å, Hf–Sc 1.9 per nm² at 3.23 Å", "structure": {"cell_A": [[5.451, 0.0, 0.0], [0.0, 9.773, 0.0], [0.0, 0.0, 44.8]], "symbols": "O O Gd O Sc Sc O Gd O O O O Gd O Sc Sc O Gd O O O O Gd O Sc Sc O Gd O O O O Gd O Sc Sc O Gd O O O O Gd O Sc Sc O Gd O O O O Gd O Sc Sc O Gd O O O O Gd O Sc Sc O Gd O O O O Gd O Sc Sc O Gd O O Hf Hf Hf Hf Hf Hf Hf Hf Hf Hf Hf Hf Hf Hf Hf Hf Hf Hf Hf Hf Hf Hf Hf Hf Hf Hf Hf Hf Hf Hf", "substrate_atoms": 80, "positions_from_the_learned_potential_A": [[0.71, 5.68, 7.28], [3.46, 7.31, 7.81], [2.66, 5.28, 7.84], [3.91, 3.26, 7.99], [2.58, 2.1, 8.82], [5.28, 6.84, 8.53], [1.36, 0.52, 9.03], [2.69, 8.53, 9.5], [1.79, 3.82, 9.49], [4.29, 5.5, 9.75], [1.56, 6.65, 9.86], [4.81, 8.36, 10.02], [5.11, 3.49, 9.9], [3.84, 1.46, 10.23], [0.12, 0.34, 10.77], [2.61, 5.22, 10.95], [1.7, 9.03, 11.51], [0.07, 7.07, 11.75], [0.76, 2.15, 11.66], [3.74, 3.74, 11.95], [1.03, 5.05, 12.19], [3.4, 6.63, 12.29], [2.86, 1.69, 12.33], [4.42, 9.54, 12.58], [2.73, 8.43, 13.17], [0.0, 3.54, 13.17], [1.04, 7.36, 13.77], [2.63, 5.35, 14.04], [2.05, 0.43, 14.09], [4.41, 2.1, 14.29], [1.68, 3.3, 14.37], [4.77, 4.97, 14.57], [5.35, 0.05, 14.62], [3.77, 7.81, 14.89], [0.0, 6.74, 15.49], [2.73, 1.86, 15.49], [1.68, 5.67, 16.09], [0.1, 3.67, 16.36], [0.68, 8.52, 16.41], [3.77, 0.41, 16.61], [1.04, 1.62, 16.69], [3.41, 3.28, 16.9], [2.83, 8.13, 16.94], [4.41, 6.13, 17.21], [2.73, 5.06, 17.82], [0.0, 0.17, 17.82], [1.04, 3.99, 18.42], [2.63, 1.98, 18.69], [2.05, 6.83, 18.73], [4.41, 8.5, 18.94], [1.68, 9.7, 19.02], [4.77, 1.6, 19.22], [5.35, 6.45, 19.27], [3.77, 4.44, 19.54], [0.0, 3.37, 20.14], [2.73, 8.26, 20.14], [1.69, 2.3, 20.77], [0.13, 0.31, 20.96], [0.7, 5.17, 21.03], [3.74, 6.77, 21.26], [1.04, 8.04, 21.37], [3.45, 9.68, 21.56], [2.81, 4.72, 21.56], [4.4, 2.88, 21.89], [2.78, 1.69, 22.48], [5.44, 6.55, 22.34], [1.11, 0.59, 23.07], [2.56, 8.36, 23.23], [2.04, 3.48, 23.43], [4.44, 5.12, 23.69], [1.71, 6.28, 23.61], [4.67, 8.0, 23.79], [5.36, 3.06, 23.93], [4.0, 1.26, 24.08], [5.36, 9.74, 24.62], [2.73, 4.83, 24.85], [1.57, 8.57, 25.21], [0.14, 6.62, 25.25], [0.98, 4.6, 26.13], [3.66, 6.07, 26.41], [4.53, 4.35, 37.52], [5.4, 2.72, 35.11], [4.54, 4.35, 32.56], [5.45, 2.74, 29.96], [4.6, 4.31, 27.48], [4.53, 7.6, 37.52], [5.4, 5.98, 35.11], [4.54, 7.61, 32.56], [5.34, 5.92, 30.08], [4.5, 7.66, 27.85], [1.8, 5.98, 37.52], [2.67, 4.35, 35.11], [1.81, 5.98, 32.56], [2.71, 4.25, 29.97], [1.89, 5.92, 27.75], [4.53, 1.09, 37.52], [5.4, 9.23, 35.11], [4.54, 1.09, 32.56], [5.43, 9.31, 30.09], [4.6, 1.09, 27.55], [1.8, 9.23, 37.52], [2.67, 7.6, 35.11], [1.81, 9.24, 32.56], [2.62, 7.66, 30.07], [1.68, 9.11, 27.17], [1.8, 2.72, 37.52], [2.67, 1.09, 35.11], [1.81, 2.72, 32.56], [2.69, 1.07, 29.91], [1.78, 2.71, 27.37]], "relaxed_positions_A": [[0.71, 5.68, 7.28], [3.46, 7.31, 7.81], [2.66, 5.28, 7.84], [3.91, 3.26, 7.99], [2.58, 2.1, 8.82], [5.28, 6.84, 8.53], [1.36, 0.52, 9.03], [2.69, 8.53, 9.5], [1.79, 3.82, 9.49], [4.29, 5.5, 9.75], [1.56, 6.65, 9.86], [4.81, 8.36, 10.02], [5.11, 3.49, 9.9], [3.84, 1.46, 10.23], [0.12, 0.34, 10.77], [2.61, 5.22, 10.95], [1.7, 9.03, 11.51], [0.07, 7.07, 11.75], [0.76, 2.15, 11.66], [3.74, 3.74, 11.95], [1.03, 5.05, 12.19], [3.4, 6.63, 12.29], [2.86, 1.69, 12.33], [4.42, 9.54, 12.58], [2.73, 8.43, 13.17], [0.0, 3.54, 13.17], [1.04, 7.36, 13.77], [2.63, 5.35, 14.04], [2.05, 0.43, 14.09], [4.41, 2.1, 14.29], [1.68, 3.3, 14.37], [4.77, 4.97, 14.57], [5.35, 0.05, 14.62], [3.77, 7.81, 14.89], [0.0, 6.74, 15.49], [2.73, 1.86, 15.49], [1.68, 5.67, 16.09], [0.1, 3.67, 16.36], [0.68, 8.52, 16.41], [3.77, 0.41, 16.61], [1.04, 1.62, 16.69], [3.41, 3.28, 16.9], [2.83, 8.13, 16.94], [4.41, 6.13, 17.21], [2.73, 5.06, 17.82], [0.0, 0.17, 17.82], [1.04, 3.99, 18.42], [2.63, 1.98, 18.69], [2.05, 6.83, 18.73], [4.41, 8.5, 18.94], [1.68, 9.7, 19.02], [4.77, 1.6, 19.22], [5.35, 6.45, 19.27], [3.77, 4.44, 19.54], [0.0, 3.37, 20.14], [2.73, 8.26, 20.14], [1.68, 2.31, 20.77], [0.12, 0.32, 21.03], [0.69, 5.14, 21.04], [3.77, 6.79, 21.24], [1.04, 8.01, 21.34], [3.4, 9.69, 21.5], [2.82, 4.72, 21.63], [4.41, 2.83, 21.88], [2.78, 1.69, 22.52], [5.45, 6.54, 22.37], [1.13, 0.58, 23.11], [2.58, 8.38, 23.28], [2.06, 3.44, 23.47], [4.43, 5.11, 23.66], [1.75, 6.25, 23.59], [4.73, 8.02, 23.73], [5.35, 3.03, 24.01], [3.98, 1.15, 24.04], [5.39, 9.72, 24.68], [2.73, 4.8, 24.88], [1.58, 8.54, 25.29], [0.13, 6.59, 25.26], [0.99, 4.53, 26.14], [3.62, 6.04, 26.41], [4.54, 4.3, 37.5], [5.41, 2.68, 35.09], [4.56, 4.31, 32.54], [5.47, 2.7, 29.97], [4.61, 4.31, 27.51], [4.54, 7.56, 37.5], [5.41, 5.93, 35.09], [4.56, 7.57, 32.54], [5.33, 5.88, 30.11], [4.54, 7.58, 27.88], [1.82, 5.93, 37.5], [2.69, 4.3, 35.09], [1.83, 5.94, 32.54], [2.73, 4.19, 29.98], [1.87, 5.9, 27.8], [4.54, 1.05, 37.5], [5.41, 9.19, 35.09], [4.56, 1.05, 32.54], [5.46, 9.28, 30.09], [4.58, 1.06, 27.6], [1.82, 9.19, 37.5], [2.69, 7.56, 35.09], [1.83, 9.2, 32.54], [2.62, 7.66, 30.09], [1.73, 9.09, 27.24], [1.82, 2.68, 37.5], [2.69, 1.05, 35.09], [1.83, 2.68, 32.54], [2.69, 1.04, 29.93], [1.8, 2.66, 27.43]], "largest_force_eV_per_A": 0.023}, "notes_on_the_results": {"warnings": ["GdScO₃'s bare levels, and so the dipole, are those of its partly filled plane, and may be far from a real surface's. So may the line-up, where the crystals hardly bond."]}, "run_times": ["structure search with the learned potential PET-MAD and D3 (110 atoms): 192 s on 16 vCPUs (AMD EPYC).", "r²SCAN+rVV10 potentials and edges of a bulk crystal in our DFT code (20 atoms): 10 s on 16 vCPUs (AMD EPYC).", "HSE06 band edges of a bulk crystal in our DFT code (20 atoms): 62 s on 60 vCPUs (AMD EPYC).", "r²SCAN+rVV10 relaxation of a slab in our DFT code, 5 runs (80 to 110 atoms): 243 to 4,846 s each on 16 vCPUs (AMD EPYC, Intel Xeon).", "r²SCAN+rVV10 single point of a slab in our DFT code, 4 runs (80 to 110 atoms): 159 to 2,389 s each on 16 vCPUs (AMD EPYC).", "r²SCAN+rVV10 relaxation of a slab in our DFT code (30 atoms): 54 s on 16 vCPUs (AMD EPYC).", "r²SCAN+rVV10 single point of a slab in our DFT code (30 atoms): 18 s on 16 vCPUs (AMD EPYC)."]}